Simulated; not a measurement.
{"formula": "Tl2Cu2TiTe4", "space_group": "C222", "property": "orbital make-up of the electronic states", "method": {"name": "r²SCAN+rVV10, with Löwdin's projections of the states", "program": "our DFT code", "known_error": "In our tests on 61 crystals, our DFT code and VASP agreed within 0.05 eV on a centre and 1 point on a share nine times in ten, but another choice of orbitals often changes a share by 10 to 60% of itself, and typically moves a centre by 0.1 eV, or by 0.3 for an early metal's d and 0.7 for a metal's p."}, "notes": ["Our DFT code projects the states on free atoms' orbitals, made orthogonal by Löwdin's method, and our own script averages over energy, so counts and shares are approximate.", "A shell's centre is the mean energy of the middle 80% of its filled states, over all its element's atoms, and its marks are the means around their 10% and 90% points. Its count includes its share of the bonds, so a formally empty shell has one too.", "The shares of the highest filled and the lowest empty state are means over any states that are degenerate with them. Those within 0.3 eV can differ, since a flatter band nearby can outweigh that state.", "The rest of the states lies in shells that aren't named, such as most elements' outer s, or in no orbital, as between the atoms. Most metals' empty p shells aren't projected on, so their neighbours' counts and shares take in part of that weight.", "These states are calculated without spin–orbit coupling, which would split Te 5p and Tl 6p.", "The remaining notes are on the crystal's structure and ground state.", "r²SCAN+rVV10 puts Cu's and Ag's filled d levels too high, so such a compound's gap is typically 0.6 to 1.1 eV too narrow, and can close.", "With spin–orbit coupling a gap in r²SCAN+rVV10 is usually too narrow, so it needn't be nearer the real one than the gap without."], "structure": {"cell": {"a": 5.956, "b": 14.275, "c": 5.955}, "sites": [["Tl", "4k", 0.25, 0.25, 0.2319], ["Cu", "2a", 0, 0, 0], ["Cu", "2c", 0.5, 0, 0.5], ["Ti", "2b", 0, 0.5, 0], ["Te", "8l", 0.2476, 0.1064, 0.747]], "relaxed_in": "r²SCAN+rVV10", "starting_structure": "a guess, made by putting other elements into another crystal's structure, and relaxing or resizing it with learned potentials"}, "values": {"filled_shells": {"Tl 6s": {"electrons_per_atom": 1.9, "centre_eV": -5.26, "lower_mark_eV": -6.3, "upper_mark_eV": -2.1}, "Tl 6p": {"electrons_per_atom": 1.0, "centre_eV": null, "lower_mark_eV": null, "upper_mark_eV": -1.0}, "Cu 3d": {"electrons_per_atom": 9.8, "centre_eV": -2.44, "lower_mark_eV": -3.4, "upper_mark_eV": -1.2}, "Ti 3d": {"electrons_per_atom": 2.9, "centre_eV": -1.84, "lower_mark_eV": -5.2, "upper_mark_eV": -0.6}, "Te 5s": {"electrons_per_atom": 1.8, "centre_eV": -11.13, "lower_mark_eV": -11.8, "upper_mark_eV": -8.0}, "Te 5p": {"electrons_per_atom": 4.5, "centre_eV": -2.58, "lower_mark_eV": -4.8, "upper_mark_eV": -0.7}}, "shares_within_0.3_eV_of_the_valence_band_top_percent": {"Te 5p": 67, "Cu 3d": 20, "Ti 3d": 6, "Tl 6p": 2, "Tl 6s": 2, "the rest": 3}, "shares_within_0.3_eV_of_the_conduction_band_bottom_percent": {"Ti 3d": 40, "Tl 6p": 35, "Te 5p": 12, "Cu 3d": 5, "Te 5s": 1, "the rest": 7}, "shares_of_the_highest_filled_state_percent": {"Te 5p": 81, "Cu 3d": 14, "Tl 6p": 2, "Ti 3d": 1, "the rest": 2}, "shares_of_the_lowest_empty_state_percent": {"Tl 6p": 44, "Ti 3d": 34, "Te 5p": 8, "Cu 3d": 6, "Te 5s": 2, "the rest": 8}}, "ground_state": {"method": "r²SCAN+rVV10", "program": "our DFT code", "energy_above_hull_meV_per_atom": 0, "magnetic_order": "none"}, "notes_on_the_results": {"notes": ["Part of Tl 6p lies far down, among the s bands, which pull its lower mark down to −11.3 eV, and can pull its centre too, which comes out at −4.34 eV, so neither is given as a value.", "Energies are from the valence-band top, and states are counted down to −12 eV, or −17 for Tl 6s, Tl 6p, Ti 3d, Te 5s and Te 5p. A shell may have gaps between its marks, so its centre is a mean and needn't be a level. Weight in a distant band can pull a mark far out, and the centre too."]}, "run_times": {"this_property": ["Our DFT code, r²SCAN+rVV10 single point with density of states (9 atoms, 180 k-points, 10×10×10 k-mesh for the density of states): 92 s on 16 vCPUs (Intel Xeon)."]}}